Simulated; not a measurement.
{"formula": "Tl2Mg(SeO3)2", "space_group": "R-3m", "property": "orbital make-up of the electronic states", "method": {"name": "r²SCAN, with Löwdin's projections of the states", "program": "our DFT code", "known_error": "In our tests on 61 crystals, our DFT code and VASP agreed within 0.05 eV on a centre and 1 point on a share nine times in ten, but another choice of orbitals often changes a share by 10 to 60% of itself, and typically moves a centre by 0.1 eV, or by 0.3 for an early metal's d and 0.7 for a metal's p."}, "notes": ["Our DFT code projects the states on free atoms' orbitals, made orthogonal by Löwdin's method, and our own script averages over energy, so counts and shares are approximate.", "A shell's centre is the mean energy of the middle 80% of its filled states, over all its element's atoms, and its marks are the means around their 10% and 90% points. Its count includes its share of the bonds, so a formally empty shell has one too.", "What a shell has below the lowest energy that is counted, as in the 2s bands of N, O and F, is left out, so its count can be short.", "Energies are from the valence-band top, and states are counted down to −12 eV, or −17 for Tl 6s. A shell may have gaps between its marks, so its centre is a mean and needn't be a level. Weight in a distant band can pull a mark far out, and the centre too.", "The shares of the highest filled and the lowest empty state are means over any states that are degenerate with them. Those within 0.3 eV can differ, since a flatter band nearby can outweigh that state.", "The rest of the states lies in shells that aren't named, such as most elements' outer s, or in no orbital, as between the atoms. Most metals' empty p shells aren't projected on, so their neighbours' counts and shares take in part of that weight.", "These states are calculated without spin–orbit coupling, which would split Se 4p and Tl 6p.", "The remaining notes are on the crystal's structure and ground state.", "The gap in r²SCAN is typically 20 to 30% too narrow, by our tests.", "With spin–orbit coupling a gap in r²SCAN is usually too narrow, so it needn't be nearer the real one than the gap without."], "structure": {"cell": {"a": 5.568, "c": 19.464}, "sites": [["Tl", "6c", 0, 0, 0.1959], ["Mg", "3a", 0, 0, 0], ["Se", "6c", 0, 0, 0.3646], ["O", "18h", 0.1602, 0.8398, 0.599]], "relaxed_in": "r²SCAN", "starting_structure": "a guess, made by putting other elements into another crystal's structure, and relaxing or resizing it with learned potentials"}, "values": {"filled_shells": {"Tl 6s": {"electrons_per_atom": 1.8, "centre_eV": -3.41, "lower_mark_eV": -5.9, "upper_mark_eV": -1.0}, "Tl 6p": {"electrons_per_atom": 0.7, "centre_eV": -3.51, "lower_mark_eV": -7.5, "upper_mark_eV": -1.0}, "Se 4p": {"electrons_per_atom": 2.1, "centre_eV": -5.32, "lower_mark_eV": -6.9, "upper_mark_eV": -1.5}, "O 2p": {"electrons_per_atom": 4.9, "centre_eV": -3.01, "lower_mark_eV": -6.4, "upper_mark_eV": -1.1}}, "shares_within_0.3_eV_of_the_valence_band_top_percent": {"O 2p": 58, "Tl 6s": 16, "Se 4p": 11, "Tl 6p": 3, "the rest": 11}, "shares_within_0.3_eV_of_the_conduction_band_bottom_percent": {"Tl 6p": 66, "O 2p": 11, "Se 4p": 11, "Tl 6s": 1, "the rest": 11}, "shares_of_the_highest_filled_state_percent": {"O 2p": 61, "Tl 6s": 13, "Se 4p": 12, "Tl 6p": 1, "the rest": 13}, "shares_of_the_lowest_empty_state_percent": {"Tl 6p": 58, "Se 4p": 17, "O 2p": 8, "Tl 6s": 4, "the rest": 15}}, "ground_state": {"method": "r²SCAN", "program": "our DFT code", "energy_above_hull_meV_per_atom": 0, "magnetic_order": "none"}, "run_times": {"this_property": ["Our DFT code, r²SCAN single point with density of states (11 atoms, 6×6×6 k-mesh, 12×12×12 k-mesh for the density of states): 8 s on 16 vCPUs (AMD EPYC)."]}}